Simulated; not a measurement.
{"series": "Ordered monolayers: R = ethyl; bare Pt(111); 3.75 molecules per nm²", "what_changes": "the head", "about": "These values are gathered from the members' own records, and the series may have further members that aren't given here. A pair of members is compared in the methods that have both. The methods disagree on it if two put it in opposite orders, each by more than any stated margin, and it's otherwise too close to tell if one is within that margin. Signs are counted likewise. A percentage is null where the mean size is within the margin. Agreement between methods doesn't show that they're right.", "quantities": [{"quantity": "the energy of the equation, per molecule, in eV", "methods_and_checks": ["Plane-wave PAW DFT in VASP 6.6.1, at 0 K with no vibrations. rev-vdW-DF2 relaxed the structures, and r²SCAN+rVV10, optB88-vdW and BEEF-vdW are single points on those. These calculations missed our marks against measured monolayers, as their changes of work function are off by 69 to 87%, mostly too negative, and their energies are unchecked. A second, harder search of 55 random layers found a packing over 0.1 eV lower for 3 of them, by up to 0.3 eV (16%). It moved their changes of work function, which depend strongly on the packing, by about 0.14 eV (12%) on average, and by up to 1.6 eV."], "members": [{"member": "R–COOH → RCOO* + ½ H₂", "rev-vdW-DF2": -0.4, "r²SCAN+rVV10": -0.54, "optB88-vdW": -0.52, "BEEF-vdW": -0.07}, {"member": "R–PO(OH)₂ → RPO₃H* + ½ H₂", "rev-vdW-DF2": -0.97, "r²SCAN+rVV10": -1.17, "optB88-vdW": -1.15, "BEEF-vdW": -0.48}, {"member": "R–SH → RS* + ½ H₂", "rev-vdW-DF2": -1.65, "r²SCAN+rVV10": -1.81, "optB88-vdW": -1.61, "BEEF-vdW": -1.15}], "agreement": {"margin": 0.1, "all methods": {"on_each_member's_sign": {"agree": 2, "disagree": 0, "too_close_to_tell": 1}, "on_each_pair's_order": {"agree": 3, "disagree": 0}}, "r²SCAN+rVV10 against rev-vdW-DF2": {"on_each_member's_sign": {"agree": 3, "disagree": 0}, "on_each_pair's_order": {"agree": 3, "disagree": 0}, "mean_difference": -0.167, "mean_absolute_difference_as_percent_of_the_mean_size": 16.6, "mean_absolute_difference_in_changes_between_members_as_percent_of_their_mean_size": 4.8}, "optB88-vdW against rev-vdW-DF2": {"on_each_member's_sign": {"agree": 3, "disagree": 0}, "on_each_pair's_order": {"agree": 3, "disagree": 0}, "mean_difference": -0.0867, "mean_absolute_difference_as_percent_of_the_mean_size": 11.3, "mean_absolute_difference_in_changes_between_members_as_percent_of_their_mean_size": 17.6}, "BEEF-vdW against rev-vdW-DF2": {"on_each_member's_sign": {"agree": 2, "disagree": 0, "too_close_to_tell": 1}, "on_each_pair's_order": {"agree": 3, "disagree": 0}, "mean_difference": 0.44, "mean_absolute_difference_as_percent_of_the_mean_size": 43.7, "mean_absolute_difference_in_changes_between_members_as_percent_of_their_mean_size": 13.6}}}, {"quantity": "the change of work function, in eV", "methods_and_checks": ["Plane-wave PAW DFT in VASP 6.6.1, at 0 K with no vibrations. rev-vdW-DF2 relaxed the structures, and r²SCAN+rVV10, optB88-vdW and BEEF-vdW are single points on those. These calculations missed our marks against measured monolayers, as their changes of work function are off by 69 to 87%, mostly too negative, and their energies are unchecked. A second, harder search of 55 random layers found a packing over 0.1 eV lower for 3 of them, by up to 0.3 eV (16%). It moved their changes of work function, which depend strongly on the packing, by about 0.14 eV (12%) on average, and by up to 1.6 eV."], "members": [{"member": "R–COOH → RCOO* + ½ H₂", "rev-vdW-DF2": -1.92, "r²SCAN+rVV10": -1.92, "optB88-vdW": -1.87, "BEEF-vdW": -1.74}, {"member": "R–PO(OH)₂ → RPO₃H* + ½ H₂", "rev-vdW-DF2": -1.78, "r²SCAN+rVV10": -1.74, "optB88-vdW": -1.72, "BEEF-vdW": -1.59}, {"member": "R–SH → RS* + ½ H₂", "rev-vdW-DF2": -2.1, "r²SCAN+rVV10": -2.09, "optB88-vdW": -2.07, "BEEF-vdW": -1.93}], "agreement": {"margin": 0.3, "all methods": {"on_each_member's_sign": {"agree": 3, "disagree": 0}, "on_each_pair's_order": {"agree": 1, "disagree": 0, "too_close_to_tell": 2}}, "r²SCAN+rVV10 against rev-vdW-DF2": {"on_each_member's_sign": {"agree": 3, "disagree": 0}, "on_each_pair's_order": {"agree": 1, "disagree": 0, "too_close_to_tell": 2}, "mean_difference": 0.0167, "mean_absolute_difference_as_percent_of_the_mean_size": 0.9, "mean_absolute_difference_in_changes_between_members_as_percent_of_their_mean_size": null}, "optB88-vdW against rev-vdW-DF2": {"on_each_member's_sign": {"agree": 3, "disagree": 0}, "on_each_pair's_order": {"agree": 1, "disagree": 0, "too_close_to_tell": 2}, "mean_difference": 0.0467, "mean_absolute_difference_as_percent_of_the_mean_size": 2.4, "mean_absolute_difference_in_changes_between_members_as_percent_of_their_mean_size": null}, "BEEF-vdW against rev-vdW-DF2": {"on_each_member's_sign": {"agree": 3, "disagree": 0}, "on_each_pair's_order": {"agree": 1, "disagree": 0, "too_close_to_tell": 2}, "mean_difference": 0.18, "mean_absolute_difference_as_percent_of_the_mean_size": 9.3, "mean_absolute_difference_in_changes_between_members_as_percent_of_their_mean_size": null}}}]}